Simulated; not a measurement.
{"series": "The slip by 1/2[1 -1 0] on (1 1 1), in the shuffle set in zinc-blende GaAs, by biaxial strain", "what_changes": "the biaxial strain", "about": "These values are gathered from the members' own records, and the series may have further members that aren't given here. A pair of members is compared in the methods that have both. The methods disagree on it if two put it in opposite orders, each by more than any stated margin, and it's otherwise too close to tell if one is within that margin. Signs are counted likewise. A percentage is null where the mean size is within the margin. Agreement between methods doesn't show that they're right.", "quantities": [{"quantity": "the highest energy on the straight path, in mJ/m²", "methods_and_checks": [{"for": ["−2% of biaxial strain", "+2% of biaxial strain"], "about": "r²SCAN relaxed a member in the DFT code, with plane waves and PAW, and any other functional is a single point on that structure, scaled to its own volume but for HSE06 and TASK. The strain lies in the fault's plane, and the crystal is free along the normal. The energy of slip hasn't been checked against measurements. The effect of strain or of carriers hasn't been checked against measurements."}, {"for": ["none"], "about": "r²SCAN relaxed a member in the DFT code, with plane waves and PAW, and any other functional is a single point on that structure, scaled to its own volume but for HSE06 and TASK. The energy of slip hasn't been checked against measurements."}], "members": [{"member": "−2% of biaxial strain", "r2SCAN": 1313.0, "HSE06": 1305.0, "PBEsol": 1100.0, "LDA": 1150.0}, {"member": "none", "note": "In HSE06 the DFT code warned of gap_may_close. That is a numerical caution on a cell with little or no gap, and not a finding.", "r2SCAN": 1350.0, "HSE06": 1347.0, "PBEsol": 1150.0, "LDA": 1202.0}, {"member": "+2% of biaxial strain", "note": "In HSE06 the DFT code warned of gap_may_close. That is a numerical caution on a cell with little or no gap, and not a finding.", "r2SCAN": 1374.0, "HSE06": 1375.0, "PBEsol": 1179.0, "LDA": 1233.0}], "agreement": {"margin": 5.0, "all methods": {"on_each_member's_sign": {"agree": 3, "disagree": 0}, "on_each_pair's_order": {"agree": 3, "disagree": 0}}, "HSE06 against r2SCAN": {"on_each_member's_sign": {"agree": 3, "disagree": 0}, "on_each_pair's_order": {"agree": 3, "disagree": 0}, "mean_difference": -3.33, "mean_absolute_difference_as_percent_of_the_mean_size": 0.3, "mean_absolute_difference_in_changes_between_members_as_percent_of_their_mean_size": 14.8}, "PBEsol against r2SCAN": {"on_each_member's_sign": {"agree": 3, "disagree": 0}, "on_each_pair's_order": {"agree": 3, "disagree": 0}, "mean_difference": -203.0, "mean_absolute_difference_as_percent_of_the_mean_size": 15.1, "mean_absolute_difference_in_changes_between_members_as_percent_of_their_mean_size": 29.5}, "LDA against r2SCAN": {"on_each_member's_sign": {"agree": 3, "disagree": 0}, "on_each_pair's_order": {"agree": 3, "disagree": 0}, "mean_difference": -151.0, "mean_absolute_difference_as_percent_of_the_mean_size": 11.2, "mean_absolute_difference_in_changes_between_members_as_percent_of_their_mean_size": 36.1}}}, {"quantity": "the highest energy on the path that relaxes sideways, in mJ/m²", "methods_and_checks": [{"for": ["−2% of biaxial strain", "+2% of biaxial strain"], "about": "r²SCAN relaxed a member in the DFT code, with plane waves and PAW, and any other functional is a single point on that structure, scaled to its own volume but for HSE06 and TASK. The strain lies in the fault's plane, and the crystal is free along the normal. The energy of slip hasn't been checked against measurements. The effect of strain or of carriers hasn't been checked against measurements."}, {"for": ["none"], "about": "r²SCAN relaxed a member in the DFT code, with plane waves and PAW, and any other functional is a single point on that structure, scaled to its own volume but for HSE06 and TASK. The energy of slip hasn't been checked against measurements."}], "members": [{"member": "−2% of biaxial strain", "r2SCAN": 1210.0, "HSE06": 1206.0, "PBEsol": 998.0, "LDA": 1041.0}, {"member": "none", "note": "In HSE06 the DFT code warned of gap_may_close. That is a numerical caution on a cell with little or no gap, and not a finding.", "r2SCAN": 1251.0, "HSE06": 1251.0, "PBEsol": 1052.0, "LDA": 1098.0}, {"member": "+2% of biaxial strain", "note": "In HSE06 the DFT code warned of gap_may_close. That is a numerical caution on a cell with little or no gap, and not a finding.", "r2SCAN": 1276.0, "HSE06": 1280.0, "PBEsol": 1083.0, "LDA": 1132.0}], "agreement": {"margin": 5.0, "all methods": {"on_each_member's_sign": {"agree": 3, "disagree": 0}, "on_each_pair's_order": {"agree": 3, "disagree": 0}}, "HSE06 against r2SCAN": {"on_each_member's_sign": {"agree": 3, "disagree": 0}, "on_each_pair's_order": {"agree": 3, "disagree": 0}, "mean_difference": 0.0, "mean_absolute_difference_as_percent_of_the_mean_size": 0.2, "mean_absolute_difference_in_changes_between_members_as_percent_of_their_mean_size": 12.1}, "PBEsol against r2SCAN": {"on_each_member's_sign": {"agree": 3, "disagree": 0}, "on_each_pair's_order": {"agree": 3, "disagree": 0}, "mean_difference": -201.0, "mean_absolute_difference_as_percent_of_the_mean_size": 16.2, "mean_absolute_difference_in_changes_between_members_as_percent_of_their_mean_size": 28.8}, "LDA against r2SCAN": {"on_each_member's_sign": {"agree": 3, "disagree": 0}, "on_each_pair's_order": {"agree": 3, "disagree": 0}, "mean_difference": -155.0, "mean_absolute_difference_as_percent_of_the_mean_size": 12.5, "mean_absolute_difference_in_changes_between_members_as_percent_of_their_mean_size": 37.9}}}]}